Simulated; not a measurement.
{"formula": "CmBr2F", "space_group": "R3m", "property": "orbital make-up of the electronic states", "method": {"name": "r²SCAN+rVV10, with Löwdin's projections of the states", "program": "our DFT code", "known_error": "In our tests on 61 crystals, our DFT code and VASP agreed within 0.05 eV on a centre and 1 point on a share nine times in ten, but another choice of orbitals often changes a share by 10 to 60% of itself, and typically moves a centre by 0.1 eV, or by 0.3 for an early metal's d and 0.7 for a metal's p."}, "notes": ["Our DFT code projects the states on free atoms' orbitals, made orthogonal by Löwdin's method, and our own script averages over energy, so counts and shares are approximate.", "A shell's centre is the mean energy of the middle 80% of its filled states, over all its element's atoms, and its marks are the means around their 10% and 90% points. Its count includes its share of the bonds, so a formally empty shell has one too.", "What a shell has below the lowest energy that is counted, as in the 2s bands of N, O and F, is left out, so its count can be short.", "Energies are from the valence-band top, and states are counted down to −12 eV. A shell may have gaps between its marks, so its centre is a mean and needn't be a level. Weight in a distant band can pull a mark far out, and the centre too.", "In reality the 5f states of Cm are much changed by spin–orbit coupling and by correlation, which are left out, so their figures are only a rough guide.", "The shares of the highest filled and the lowest empty state are means over any states that are degenerate with them. Those within 0.3 eV can differ, since a flatter band nearby can outweigh that state.", "The rest of the states lies in shells that aren't named, such as most elements' outer s, or in no orbital, as between the atoms. Most metals' empty p shells aren't projected on, so their neighbours' counts and shares take in part of that weight.", "The d shell of Cm is wide enough to take in part of the neighbours' states, so its weight in the filled states can be too high.", "These states are calculated without spin–orbit coupling, which would split Br 4p.", "The remaining notes are on the crystal's structure and ground state.", "Nearly all the compounds of Cm from which the hull is built are copies of like elements' compounds, so a missing competing phase is likelier than usual.", "The gap of a halide in r²SCAN+rVV10 is typically 25 to 35% too narrow, by our tests.", "With spin–orbit coupling a gap in r²SCAN+rVV10 is usually too narrow, so it needn't be nearer the real one than the gap without.", "r²SCAN+rVV10 can choose the wrong magnetic order, or give one to a crystal that really has none."], "caution": "The crystal's structure or ground state is in some doubt; see the notes after the results.", "values": {"filled_shells": {"Cm 6d": {"electrons_per_atom": 1.2, "centre_eV": -2.71, "lower_mark_eV": -5.5, "upper_mark_eV": -0.8}, "Cm 5f": {"electrons_per_atom": 7.1, "centre_eV": -1.7, "lower_mark_eV": -2.2, "upper_mark_eV": -1.0}, "Br 4p": {"electrons_per_atom": 5.3, "centre_eV": -1.31, "lower_mark_eV": -2.4, "upper_mark_eV": -0.5}, "F 2p": {"electrons_per_atom": 5.5, "centre_eV": -4.93, "lower_mark_eV": -5.6, "upper_mark_eV": -2.8}}, "shares_within_0.3_eV_of_the_valence_band_top_percent": {"Br 4p": 87, "Cm 5f": 7, "F 2p": 3, "Cm 6d": 2, "the rest": 1}, "shares_within_0.3_eV_of_the_conduction_band_bottom_percent": {"Cm 5f": 97, "Br 4p": 1, "Cm 6d": 1, "the rest": 1}, "shares_of_the_highest_filled_state_percent": {"Br 4p": 91, "Cm 5f": 6, "F 2p": 2, "the rest": 1}, "shares_of_the_lowest_empty_state_percent": {"Cm 5f": 94, "Cm 6d": 3, "Br 4p": 1, "the rest": 2}, "other_spins_edge_below_the_valence_band_top_eV": 0.15, "other_spins_edge_above_the_conduction_band_bottom_eV": 0.51, "top_and_bottom_have_opposite_spins": true}, "structure": {"cell": {"a": 4.087, "c": 20.923}, "sites": [["Cm", "3a", 0, 0, 0], ["Br", "3a", 0, 0, 0.2409], ["Br", "3a", 0, 0, 0.4258], ["F", "3a", 0, 0, 0.6666]], "relaxed_in": "r²SCAN+rVV10", "starting_structure": "a guess, made by putting other elements into another crystal's structure, with its cell estimated from like compounds, by learned potentials and a fit to DFT's volumes"}, "ground_state": {"method": "r²SCAN+rVV10", "program": "our DFT code", "energy_above_hull_meV_per_atom": 0, "magnetic_order": "ferromagnetic", "kind_of_order_is_decided_in_this_method": false}, "notes_on_the_results": {"notes": ["The remaining notes are on the crystal's structure and ground state.", "The crystal's relaxation began in space group Cm with 4 atoms in the primitive cell, and ended within 0.03 Å of the higher symmetry of space group R3m.", "The magnetic order is undecided, since the lowest states are too close to rank with confidence.", "The gap depends on the order: in r²SCAN+rVV10 and on the same k-points, another state, with opposed spins and no net moment, has a gap that is 0.14 eV wider."]}, "run_times": {"this_property": ["Our DFT code, r²SCAN+rVV10 single point with density of states (4 atoms, 256 k-points, 2,312-point k-mesh for the density of states, spin-polarised): 25 s on 16 vCPUs (AMD EPYC)."]}}